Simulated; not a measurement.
{"property": "nucleation of a metal on a surface: a small cluster, flat against heaped", "metal": "Ru", "atoms": 3, "substrate": "bare RuAl(110)", "series": ["Ru clusters on bare RuAl(110), by the number of atoms", "Clusters of 3 atoms on bare RuAl(110), by the metal", "Clusters of 3 Ru atoms, by the substrate"], "slab": "The slab was cut from the bulk crystal, with 4 atomic layers. The lowest 2 are held at the bulk's places. Its cell has 64 atoms. In r²SCAN+rVV10 this slab is slightly lower with weak magnetic moments, which may be an artefact of the functional.", "method": "Plane-wave PAW DFT, with a dipole correction, a 3×3 k-mesh and 0.15 eV of Gaussian smearing, from which the energies are extrapolated to none. PBEsol (cutoff 420 eV) chose the structures. r²SCAN+rVV10 (450 eV) and RPBE (420 eV) relaxed those again wherever they give a value, with no wider search. All are on r²SCAN+rVV10's lattice. In the DFT code each final energy had a search for lower electronic states with collinear spins, which doesn't try every magnetic order. There is no spin–orbit, zero-point or thermal term, and no vibrations were calculated. The free atom is in each method's lowest state, which needn't be the real atom's.", "search": "The learned potentials PET-MAD-S v1.6.0 and PET-OMat-S v1.0.0 (with D3) and a third one relaxed 370 random, grown and altered starts, and any that split or came within 4.3 Å of its periodic image was dropped. PBEsol at 420 eV on a 2×2 k-mesh shifted off Γ began to relax 12 of their low structures, and went on with 3, of which 2 had the full settings. A potential also chose some of the relaxations' steps, but every structure here ends on DFT's own forces (at most 0.06 eV/Å, or 0.08 in the other relaxed methods).", "definitions": "A cluster is heaped if an atom sits on top of others, or stands over 1.2 Å above one and clearly further from the slab, so an upright one counts. Any other is called flat, and can be tilted, puckered or even three-dimensional. Either may be a saddle. One under which a bond of the slab has parted counts apart, as reacted. Reactions, alloying and defects weren't searched for. But for their difference, the energies are of the lower of flat and heaped, and a positive binding is a gain.", "known_errors": "This method missed our own marks against measurements. In r²SCAN+rVV10, dimers' binding on metals had a median error of 47% (0.09 eV; always guessing the measured median gives 34%), too strong in 6 of 14, with the right sign in 10 of 11 changes over 0.1 eV. Lone atoms' binding, nearly all on metals, had a median error of 26% (0.53 eV; always guessing the measured median gives 15%), too strong in 21 of 26, with the right sign in 48 of 62 changes over 0.1 eV. Whether the flat cluster of six is the lower gave the observed wetting in 50 of 59 pairs, and wrongly said 'wets' in 9 and 'does not wet' in 0, while guessing that metals alone are wetted gets 50. No nitride, silica or passivated face was among these. A search of twice the effort from another seed, on 25 random pairs of this sort, ended over 0.1 eV lower for 8 of 129 structures and as much higher for 1 (by at most 1.2 eV, or 11% of that one's binding against free atoms). It found 6 forms that the first hadn't, and missed 3. With a denser mesh (and a metal one layer thicker) or a wider sheet, the binding per atom of 12 clusters of four against free atoms moved by at most 0.09 eV (2%). Heaped less flat moved by at most 0.11 eV (10% of its mean size), but for one case whose new search missed the lowest heap, by 2.0 eV.", "doubts": ["Some of these results are doubtful; see the notes after them."], "energies_eV": {"heaped less flat, for the whole cluster (positive if flat is lower)": {"PBEsol": 1.69, "r²SCAN+rVV10": 1.56, "RPBE": 1.37}, "binding per atom, against lone adatoms": {"PBEsol": 0.26, "r²SCAN+rVV10": 0.22, "RPBE": 0.28}, "binding of the last atom, against a lone adatom": {"PBEsol": 0.45, "r²SCAN+rVV10": 0.31, "RPBE": 0.4}, "energy per atom over the bulk metal": {"PBEsol": 1.39, "r²SCAN+rVV10": 1.36, "RPBE": 1.14}, "binding per atom, against free atoms": {"PBEsol": 6.38, "r²SCAN+rVV10": 5.31, "RPBE": 4.84}}, "agreement_on_the_sign": {"heaped less flat, for the whole cluster (positive if flat is lower)": "all 3 methods agree", "binding per atom, against lone adatoms": "all 3 methods agree"}, "structures_in_PBEsol": {"surface_cell_ang": [[11.91, 0.0], [-5.95, 8.42]], "flat": {"shape": "a line", "raised_atoms": 0, "distances_between_neighbours_ang": [2.39, 2.39], "each_atom's_nearest_in_the_slab_ang": ["Ru 2.36, Ru 2.45, Al 2.64", "Al 2.43, Al 2.43, Ru 2.68, Ru 2.68", "Ru 2.36, Ru 2.45, Al 2.64"], "heights_over_the_clean_slab's_highest_atom_but_H_ang": [1.83, 1.73, 1.83], "largest_move_of_a_slab_atom_but_H_ang": 0.2, "bader_charge_e": -1.35, "atoms'_Hirshfeld_moments_muB": [0.0, 0.0, 0.0], "moment_of_the_cell_muB": 0.0, "work_function_eV": 4.4, "binding_within_the_cluster_lifted_off_and_frozen_eV": 6.6, "binding_of_that_frozen_cluster_to_the_slab_eV": 12.54, "distance_to_its_periodic_image_ang": 5.6, "atoms_from_its_middle_ang": ["Ru 1.61 -1.76 0.03", "Ru 0.00 0.00 -0.07", "Ru -1.61 1.76 0.03"], "nearest_slab_atoms_ang": ["Ru -3.08 2.09 -1.79", "Ru 3.08 -2.09 -1.79", "Al -1.66 -0.09 -1.84", "Al 1.66 0.09 -1.84", "Ru -0.03 -2.08 -1.76", "Ru 0.03 2.08 -1.76", "Al 1.47 -4.15 -1.69", "Al -1.47 4.15 -1.69"]}, "heaped": {"shape": "planar", "raised_atoms": 1, "distances_between_neighbours_ang": [2.27, 2.27, 2.72], "each_atom's_nearest_in_the_slab_ang": ["Al 3.81", "Ru 2.41, Al 2.41, Ru 2.41", "Ru 2.41, Al 2.41, Ru 2.41"], "heights_over_the_clean_slab's_highest_atom_but_H_ang": [3.56, 1.74, 1.74], "largest_move_of_a_slab_atom_but_H_ang": 0.25, "bader_charge_e": -0.68, "atoms'_Hirshfeld_moments_muB": [0.9, 0.1, 0.1], "moment_of_the_cell_muB": 1.0, "work_function_eV": 4.33, "binding_within_the_cluster_lifted_off_and_frozen_eV": 8.61, "binding_of_that_frozen_cluster_to_the_slab_eV": 8.85, "distance_to_its_periodic_image_ang": 8.2, "atoms_from_its_middle_ang": ["Ru 0.00 0.00 1.21", "Ru 0.00 -1.36 -0.61", "Ru 0.00 1.36 -0.61"], "nearest_slab_atoms_ang": ["Ru 1.52 -2.13 -2.31", "Ru -1.52 2.13 -2.31", "Al 0.00 0.00 -2.60", "Ru 1.52 2.13 -2.31", "Ru -1.52 -2.13 -2.31", "Al 0.00 -4.23 -2.27", "Al 0.00 4.23 -2.27"]}}, "lone_adatom": {"binding_against_the_free_atom_eV": {"PBEsol": 6.12, "r²SCAN+rVV10": 5.09, "RPBE": 4.56}, "in_PBEsol": {"each_atom's_nearest_in_the_slab_ang": ["Ru 2.31, Ru 2.31, Al 2.59, Al 2.59"], "heights_over_the_clean_slab's_highest_atom_but_H_ang": [1.57], "largest_move_of_a_slab_atom_but_H_ang": 0.15, "bader_charge_e": -0.72, "atoms'_Hirshfeld_moments_muB": [0.0], "moment_of_the_cell_muB": 0.0, "work_function_eV": 4.51}}, "free_atom's_unpaired_electrons": {"PBEsol": 4.0, "r²SCAN+rVV10": 4.0, "RPBE": 4.0}, "bulk_metal_cohesive_energy_eV": {"PBEsol": 7.77, "r²SCAN+rVV10": 6.67, "RPBE": 5.98}, "clean_slab_in_PBEsol": {"work_function_eV": 4.78}, "other_runs": "Those of the lone adatom, the clean slab and the other references are in this pair's record of two atoms, and each smaller cluster's in its own.", "notes_on_the_results": {"doubts": ["The program questioned the state or energy of the lone adatom in r²SCAN+rVV10 (unconfirmed_state) and the clean slab in r²SCAN+rVV10 (lower_energy_magnetic_state).", "The clean slab is magnetic in r²SCAN+rVV10, which may be an artefact, and the energies there include whatever of that magnetism the metal quenches."]}, "run_times": ["relaxations with a learned potential, and not DFT, 3 runs (67 atoms): 1 to 21 s each on one shared H100.", "search for a cluster's structures on the learned potential PET-MAD-S v1.6.0 (67 atoms): 229 s on 8 vCPUs (Intel Xeon).", "search for a cluster's structures on the learned potential PET-OMat-S v1.0.0 (67 atoms): 173 s on 8 vCPUs (Intel Xeon).", "PBEsol points of a first look at a cluster, in the DFT code, 6 runs (67 atoms): 65 to 145 s each on 8 vCPUs (AMD EPYC, Intel Xeon).", "PBEsol points of a first look at a cluster (first steps chosen on PET-MAD-S v1.6.0, corrected to them), in the DFT code, 3 runs (67 atoms): 93 to 108 s each on 8 vCPUs (AMD EPYC).", "PBEsol points of a first look at a cluster (first steps chosen on PET-OMat-S v1.0.0, corrected to them), in the DFT code, 3 runs (67 atoms): 71 to 142 s each on 8 vCPUs (AMD EPYC, Intel Xeon).", "PBEsol points that relax a cluster (first steps chosen on PET-MAD-S v1.6.0, corrected to them), in the DFT code, 2 runs (67 atoms): 103 to 120 s each on 8 vCPUs (AMD EPYC, Intel Xeon).", "PBEsol points that relax a cluster, with the search for lower states (first steps chosen on PET-MAD-S v1.6.0, corrected to them), in the DFT code (67 atoms): 168 s on 16 vCPUs (AMD EPYC).", "PBEsol points that relax a cluster, with the search for lower states, in the DFT code (67 atoms): 135 s on 16 vCPUs (AMD EPYC).", "r²SCAN+rVV10 points that relax a cluster, with the search for lower states (first steps chosen on PET-MAD-S v1.6.0, corrected to them), in the DFT code (67 atoms): 415 s on 16 vCPUs (AMD EPYC).", "RPBE points that relax a cluster, with the search for lower states (first steps chosen on PET-MAD-S v1.6.0, corrected to them), in the DFT code (67 atoms): 360 s on 16 vCPUs (AMD EPYC).", "PBEsol single points of a cluster lifted off its slab, with the search for lower states, in the DFT code, 2 runs (3 atoms): 59 to 69 s each on 8 vCPUs (AMD EPYC, Intel Xeon).", "r²SCAN+rVV10 points that relax a cluster, with the search for lower states, in the DFT code (67 atoms): 960 s on 16 vCPUs (Intel Xeon).", "RPBE points that relax a cluster, with the search for lower states, in the DFT code (67 atoms): 402 s on 16 vCPUs (Intel Xeon)."]}